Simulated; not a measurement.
{"material": "Fd-3m TiW(100) [bcc (100)] on Pnma Sr₃GeO(010)", "family": "metals on semiconductors and insulators", "design": {"substrate": "Sr3GeO", "film": "TiW", "fit": 1}, "method": "One abrupt interface between two stoichiometric slabs in vacuum, at 0 K, with the film strained to the substrate. Indices are on the axes of each space group's standard setting. Each crystal was relaxed beforehand in r²SCAN+rVV10 in VASP. The learned potential PET-MAD ranked its faces and endings, and with D3 chose the arrangement, and but for magnetic metals and some other magnets set the film's thinning and inner displacements and each slab's far face, which DFT holds as they are. r²SCAN+rVV10 in our DFT code (PAW, 480 eV, dipole correction) relaxed up to 6 Å on each side of the interface, and the same atoms of each slab alone, for up to three pairs of endings. The values are those of the pair with the highest work of separation less the cost of its two cuts, which is the potential's less what the bare slabs gain in DFT. That pair's bare substrate is then looked up in a table, made once beforehand, of the slabs that this library's calculations relaxed for the same cut of that face. The lowest in the same cell and on the same k-mesh is taken, unless one on another mesh, or in a smaller cell that tiles this one, is clearly lower. Any with more paired anions is passed over. The table's slab is run as it stands, in this cell and on this k-mesh, and here it's 0.24 J/m² lower than the search's own. So the work of separation, the substrate's bare levels and the dipole are that slab's. The bare film is the search's own, and may not be its lowest. The field that carries the joined cell's band edges to the interface is still fitted with the search's own slab. Band edges are those of the unstrained bulk crystals in HSE06, plus any spin–orbit shift, lined up by the atoms' potentials in each slab's middle, and followed to the interface along any field there. The spin–orbit shifts of Sr₃GeO are from r²SCAN in VASP.", "check_against_measurements": {"summary": "The barriers were compared with published measurements on 249 pairs, whatever face was measured and with a pair's two barriers related by its measured gap, and were 0.45 eV off for electrons and 0.53 for holes (root mean square), with the largest misses on wide gaps. Their differences between two substrates under one metal beat predicting none, though for electrons only narrowly without the gaps of over 5 eV, but those between two metals on one substrate didn't: they were 0.44 eV off against 0.38, though 70% of those measured at 0.2 eV or more had the right sign. The works were compared with those of 62 pairs, mostly from liquid drops on ceramics or glass and then raised by 28% (the median by which the solid metals' calculated surface energies exceed their liquids' measured surface tensions), and were 0.76 J/m² too high on average, most of all on nitrides, SiC and diamond, and their differences were worse than predicting none (1.04 against 0.54 J/m²). The dipole is unchecked. Where two metals' barriers were calculated to differ by 0.65 eV or more, the measured difference was typically a third of that, so a ranking of metals is the calculation's, and may not hold in real contacts. The 25 electron barriers that were calculated at 0.6 eV or less, with 1.5 eV or more for holes, were 0.5 eV too low on average. About a fifth of the library was added after this comparison: most of its magnets, ordered alloys and semimetals, every crystal of over 24 atoms, and those with Pr, Nd or a noble gas. Eleven electron barriers with those metals, seven of them Cr's, were then 0.77 eV off, or 0.43 without Cr on BN, which was 2.2 eV too low. Three more were stopped unfinished.", "properties": {"electron barrier": {"bar": "missed, with an error in a change of substrate of 0.63 eV, against a bar of 0.40 and 1.31 for predicting no change", "least_change_taken_as_resolved": "0.65 eV"}, "hole barrier": {"bar": "missed, with an error in a change of substrate of 0.80 eV, against a bar of 0.40 and 1.71 for predicting no change", "least_change_taken_as_resolved": "0.8 eV"}}, "failed": {"a barrier's change between two metals on one substrate": "an error of 0.44 eV, against a bar of 0.40 and 0.38 for predicting no change", "work of separation": "an error in a change of 1.04 J/m², against a bar of 0.45 and 0.54 for predicting no change"}}, "known_limit": "Against measurements of liquid metals on crystals with a gap, this method's works of separation did worse than predicting no change. They are those of ideal, clean faces, and can be many times the measured ones, above all on diamond, SiC and nitrides.", "warnings": ["TiW is a small ordered cell, which stands for a crystal whose mixed atoms are usually disordered.", "Nothing tests how far the two crystals would react in time, or whether this interface could be grown. Other faces, endings or oxygen contents can give very different values."], "caution": "Some of these results are doubtful; see the notes after them.", "substrate": {"formula": "Sr3GeO", "space_group": "Pnma", "lattice_lengths_A": [7.117, 10.069, 7.128], "face": "(010)", "cells_in_the_ending": 1, "outer_planes_before_relaxing": "Sr₂O, Sr₂Ge₂ at 2.5 Å (the cut goes through a plane of Sr₄O₂, and leaves it partly filled, with Sr₂O)", "on_the_relaxed_bare_face": "each element's outermost atom lies at a depth of 0.0 Å for Sr, 0.1 Å for O and 2.4 Å for Ge", "hse06_gap_eV": 0.66, "r2scan_rvv10_gap_without_spin_orbit_coupling_eV": 0.51, "spin_orbit_coupling_included": true, "bare_ionisation_energy_eV": 1.85, "bare_electron_affinity_eV": 1.2}, "film": {"formula": "TiW", "space_group": "Fd-3m", "lattice_lengths_A": [6.341, 6.341, 6.341], "face": "(100)", "cells_in_the_ending": 1, "outer_planes_before_relaxing": "TiW, TiW at 1.6 Å", "on_the_relaxed_bare_face": "each element's outermost atom lies at a depth of 0.0 Å for Ti and 0.3 Å for W", "note": "The lattice lengths are the unstrained crystal's, and the bare levels the strained film's.", "bare_work_function_eV": 3.81}, "fit": "5 cells of TiW(100) on 2 of Sr₃GeO(010), with [01-3] along [10-1], in 101.5 Å² and 180 atoms; the film is strained by +0.5% and +0.4% in the plane and −0.6% along its normal", "values": {"electron_barrier_eV": 0.73, "hole_barrier_eV": -0.07, "work_of_separation_J_per_m2": 1.23, "shortest_distance_across_A": 1.84, "interface_dipole_eV": 1.89}, "standard_errors": {"electron_barrier_eV": 0.2, "hole_barrier_eV": 0.2, "interface_dipole_eV": 0.2}, "definitions": {"electron_barrier_eV": "The substrate's conduction edge less the Fermi level.", "hole_barrier_eV": "The Fermi level less the substrate's valence edge.", "work_of_separation_J_per_m2": "The energy to part the interface into two relaxed slabs, with the film still strained.", "shortest_distance_across_A": "The shortest distance between an atom of the substrate and one of the film.", "interface_dipole_eV": "How far joining raises the film's levels against the substrate's, from where a common vacuum level puts them.", "standard_errors": "Rough allowances for tied endings, a field in a slab, charge in r²SCAN's bands or a semimetal's gap on the k-mesh. They aren't statistical, and leave out the method's own error."}, "search": ["the learned potential PET-MAD, with D3's dispersion, relaxed 32 placings, and has a work of separation of 1.52 J/m² for this one, against its own bare slabs", "Sr₃GeO ends, before relaxing and in one cell of its face, in Sr₂O, Sr₂Ge₂ at 2.5 Å (the cut goes through a plane of Sr₄O₂, and leaves it partly filled, with Sr₂O)", "TiW ends, before relaxing and in one cell of its face, in TiW, TiW at 1.6 Å", "TiW's indices are on its ordered cell's axes, and its (100) is the (100) face of its parent bcc"], "other_endings": [], "bonding": "shortest distance across 1.84 Å (Ti–O, the film's atom first); contacts within 1.17 times their covalent radii and 0.7 Å of both atoms' shortest: Ti–O 1.0 per nm² at 1.84 Å, W–O 1.0 per nm² at 1.93 Å, Ti–Sr 5.9 per nm² at 3.19–3.96 Å, W–Sr 4.9 per nm² at 3.22–3.83 Å", "structure": {"cell_A": [[7.117, 7.128, 0.0], [-7.117, 7.128, 0.0], [0.0, 0.0, 51.2]], "symbols": "O Sr Sr Sr Sr Ge Ge Sr Sr O O Sr Sr Sr Sr Ge Ge Sr Sr O O Sr Sr Sr Sr Ge Ge Sr Sr O O Sr Sr Sr Sr Ge Ge Sr Sr O O Sr Sr Sr Sr Ge Ge Sr Sr O O Sr Sr Sr Sr Ge Ge Sr Sr O O Sr Sr Sr Sr Ge Ge Sr Sr O O Sr Sr Sr Sr Ge Ge Sr Sr O O Sr Sr Sr Sr Ge Ge Sr Sr O O Sr Sr Sr Sr Ge Ge Sr Sr O Ti W Ti W Ti W Ti W Ti W Ti W Ti W Ti W Ti W Ti W Ti W Ti W Ti W Ti W Ti W Ti W Ti W Ti W Ti W Ti W Ti W Ti W Ti W Ti W Ti W Ti W Ti W Ti W Ti W Ti W Ti W Ti W Ti W Ti W Ti W Ti W Ti W Ti W Ti W Ti W", "substrate_atoms": 100, "positions_from_the_learned_potential_A": [[3.64, 3.91, 6.68], [2.04, 5.38, 6.92], [-1.61, 12.13, 6.88], [-0.1, 7.74, 8.98], [-3.65, 9.92, 8.7], [3.86, 6.9, 8.99], [0.24, 3.67, 9.03], [-1.58, 12.24, 11.13], [2.01, 5.51, 11.11], [0.03, 0.05, 11.45], [-3.54, 10.64, 11.52], [1.61, 2.0, 11.81], [-1.99, 8.71, 11.81], [0.04, 6.72, 14.0], [3.6, 3.97, 14.0], [-3.68, 7.16, 14.0], [-0.12, 10.67, 14.0], [-1.95, 8.74, 16.23], [1.61, 1.95, 16.23], [3.56, 3.56, 16.52], [0.0, 0.0, 16.52], [1.95, 5.52, 16.82], [-1.61, 12.3, 16.82], [-0.04, 7.53, 19.04], [-3.6, 10.29, 19.04], [3.68, 7.1, 19.04], [0.12, 3.59, 19.04], [-1.61, 12.3, 21.26], [1.95, 5.52, 21.26], [0.0, 0.0, 21.56], [3.56, 3.56, 21.56], [1.61, 1.95, 21.85], [-1.95, 8.74, 21.85], [0.04, 6.72, 24.07], [3.6, 3.97, 24.07], [-3.68, 7.16, 24.07], [-0.12, 10.67, 24.07], [-1.95, 8.71, 26.29], [1.59, 1.97, 26.26], [-3.55, 10.63, 26.59], [0.01, 0.04, 26.64], [1.97, 5.53, 26.94], [-1.6, 12.26, 26.93], [-0.12, 7.85, 29.28], [-3.77, 9.9, 29.29], [3.79, 7.0, 29.02], [0.27, 3.57, 28.91], [-1.54, 11.99, 31.08], [2.06, 5.54, 31.05], [3.54, 3.75, 31.48], [-3.48, 3.91, 6.68], [-5.08, 5.38, 6.92], [-1.61, 5.0, 6.88], [-0.1, 0.61, 8.98], [3.47, 9.92, 8.7], [-3.26, 6.9, 8.99], [0.24, 10.8, 9.03], [-1.58, 5.11, 11.13], [-5.11, 5.51, 11.11], [0.03, 7.18, 11.45], [3.58, 10.64, 11.52], [1.61, 9.12, 11.81], [5.13, 8.71, 11.81], [0.04, 13.85, 14.0], [-3.51, 3.97, 14.0], [3.44, 7.16, 14.0], [-0.12, 3.54, 14.0], [5.17, 8.74, 16.23], [1.61, 9.08, 16.23], [3.56, 10.69, 16.52], [-0.0, 7.13, 16.52], [-5.17, 5.52, 16.82], [-1.61, 5.17, 16.82], [-0.04, 0.41, 19.04], [3.51, 10.29, 19.04], [-3.44, 7.1, 19.04], [0.12, 10.72, 19.04], [-1.61, 5.17, 21.26], [-5.17, 5.52, 21.26], [-0.0, 7.13, 21.56], [3.56, 10.69, 21.56], [1.61, 9.08, 21.85], [5.17, 8.74, 21.85], [0.04, 13.85, 24.07], [-3.51, 3.97, 24.07], [3.44, 7.16, 24.07], [-0.12, 3.54, 24.07], [5.14, 8.74, 26.31], [1.61, 9.11, 26.29], [3.57, 10.66, 26.57], [0.04, 7.18, 26.62], [-5.11, 5.54, 26.96], [-1.56, 5.13, 26.93], [-0.23, 0.61, 29.22], [3.31, 9.98, 29.4], [-3.13, 6.95, 28.99], [0.29, 10.85, 28.98], [-1.45, 4.78, 31.05], [-4.92, 5.81, 31.07], [-3.57, 3.89, 31.58], [-1.56, 4.39, 44.52], [-4.42, 5.81, 44.28], [3.42, 10.8, 42.96], [-2.28, 6.52, 42.94], [-4.41, 5.81, 41.37], [-1.57, 4.38, 41.34], [-2.28, 6.52, 39.78], [3.41, 10.8, 39.77], [-1.56, 4.39, 38.21], [-4.41, 5.8, 38.22], [-3.67, 3.68, 36.6], [-2.29, 6.51, 36.64], [-4.38, 5.82, 34.99], [-1.61, 4.37, 34.97], [-2.19, 6.77, 33.52], [3.36, 10.78, 33.48], [1.29, 10.09, 44.52], [-1.57, 11.51, 44.28], [-0.85, 9.37, 42.96], [0.57, 12.22, 42.94], [-1.56, 11.51, 41.37], [1.28, 10.09, 41.34], [0.57, 12.23, 39.78], [-0.86, 9.38, 39.77], [1.3, 10.08, 38.22], [-1.58, 11.51, 38.22], [-0.85, 9.38, 36.65], [0.58, 12.21, 36.67], [-1.6, 11.51, 34.98], [1.3, 10.06, 35.09], [0.57, 12.18, 33.7], [-0.81, 9.38, 33.73], [6.98, 7.24, 44.52], [4.12, 8.66, 44.28], [4.84, 6.52, 42.96], [-0.86, 2.24, 42.94], [4.13, 8.66, 41.37], [6.97, 7.24, 41.34], [-0.85, 2.25, 39.78], [4.84, 6.52, 39.77], [6.96, 7.24, 38.23], [4.13, 8.66, 38.21], [4.82, 6.5, 36.61], [-0.86, 2.25, 36.65], [4.16, 8.65, 35.01], [6.98, 7.24, 35.13], [-0.7, 2.1, 33.39], [4.9, 6.66, 33.72], [2.71, 5.82, 44.52], [-0.15, 7.23, 44.28], [0.57, 5.09, 42.96], [1.99, 7.95, 42.94], [-0.14, 7.23, 41.37], [2.7, 5.81, 41.34], [1.99, 7.95, 39.78], [0.57, 5.1, 39.77], [2.7, 5.8, 38.22], [-0.14, 7.23, 38.22], [0.58, 5.1, 36.59], [2.0, 7.94, 36.64], [-0.13, 7.26, 35.06], [2.72, 5.82, 34.98], [2.01, 8.03, 33.49], [0.49, 5.11, 33.78], [-2.98, 8.67, 44.52], [1.28, 2.95, 44.28], [-5.12, 7.95, 42.96], [3.41, 3.67, 42.94], [1.28, 2.96, 41.37], [-2.99, 8.66, 41.34], [3.42, 3.67, 39.78], [-5.13, 7.95, 39.77], [-2.99, 8.67, 38.23], [1.28, 2.97, 38.21], [-5.12, 7.94, 36.65], [3.42, 3.68, 36.63], [1.26, 2.95, 35.04], [-2.98, 8.66, 35.1], [3.39, 3.46, 33.28], [-5.15, 7.96, 33.75]], "relaxed_positions_A": [[3.64, 3.91, 6.68], [2.04, 5.38, 6.92], [-1.61, 12.13, 6.88], [-0.1, 7.74, 8.98], [-3.65, 9.92, 8.7], [3.86, 6.9, 8.99], [0.24, 3.67, 9.03], [-1.58, 12.24, 11.13], [2.01, 5.51, 11.11], [0.03, 0.05, 11.45], [-3.54, 10.64, 11.52], [1.61, 2.0, 11.81], [-1.99, 8.71, 11.81], [0.04, 6.72, 14.0], [3.6, 3.97, 14.0], [-3.68, 7.16, 14.0], [-0.12, 10.67, 14.0], [-1.95, 8.74, 16.23], [1.61, 1.95, 16.23], [3.56, 3.56, 16.52], [0.0, 0.0, 16.52], [1.95, 5.52, 16.82], [-1.61, 12.3, 16.82], [-0.04, 7.53, 19.04], [-3.6, 10.29, 19.04], [3.68, 7.1, 19.04], [0.12, 3.59, 19.04], [-1.61, 12.3, 21.26], [1.95, 5.52, 21.26], [0.0, 0.0, 21.56], [3.56, 3.56, 21.56], [1.61, 1.95, 21.85], [-1.95, 8.74, 21.85], [0.04, 6.72, 24.07], [3.6, 3.97, 24.07], [-3.68, 7.16, 24.07], [-0.12, 10.67, 24.07], [-1.93, 8.75, 26.26], [1.63, 1.93, 26.25], [-3.56, 10.62, 26.57], [-0.0, 0.03, 26.62], [1.93, 5.47, 26.89], [-1.64, 12.28, 26.89], [-0.13, 7.8, 29.18], [-3.74, 9.87, 29.29], [3.77, 6.95, 28.97], [0.24, 3.57, 28.86], [-1.56, 11.99, 31.08], [2.02, 5.47, 31.0], [3.52, 3.73, 31.51], [-3.48, 3.91, 6.68], [-5.08, 5.38, 6.92], [-1.61, 5.0, 6.88], [-0.1, 0.61, 8.98], [3.47, 9.92, 8.7], [-3.26, 6.9, 8.99], [0.24, 10.8, 9.03], [-1.58, 5.11, 11.13], [-5.11, 5.51, 11.11], [0.03, 7.18, 11.45], [3.58, 10.64, 11.52], [1.61, 9.12, 11.81], [5.13, 8.71, 11.81], [0.04, 13.85, 14.0], [-3.51, 3.97, 14.0], [3.44, 7.16, 14.0], [-0.12, 3.54, 14.0], [5.17, 8.74, 16.23], [1.61, 9.08, 16.23], [3.56, 10.69, 16.52], [0.0, 7.13, 16.52], [-5.17, 5.52, 16.82], [-1.61, 5.17, 16.82], [-0.04, 0.41, 19.04], [3.51, 10.29, 19.04], [-3.44, 7.1, 19.04], [0.12, 10.72, 19.04], [-1.61, 5.17, 21.26], [-5.17, 5.52, 21.26], [0.0, 7.13, 21.56], [3.56, 10.69, 21.56], [1.61, 9.08, 21.85], [5.17, 8.74, 21.85], [0.04, 13.85, 24.07], [-3.51, 3.97, 24.07], [3.44, 7.16, 24.07], [-0.12, 3.54, 24.07], [5.18, 8.76, 26.27], [1.64, 9.06, 26.26], [3.56, 10.65, 26.56], [0.02, 7.17, 26.61], [-5.16, 5.49, 26.9], [-1.61, 5.15, 26.87], [-0.21, 0.59, 29.15], [3.34, 9.96, 29.34], [-3.21, 6.9, 28.96], [0.26, 10.82, 28.92], [-1.5, 4.82, 31.01], [-4.97, 5.7, 31.07], [-3.57, 3.81, 31.6], [-1.56, 4.41, 44.56], [-4.41, 5.83, 44.31], [3.42, 10.82, 42.99], [-2.27, 6.54, 42.97], [-4.41, 5.83, 41.41], [-1.56, 4.41, 41.37], [-2.27, 6.55, 39.81], [3.42, 10.82, 39.81], [-1.57, 4.41, 38.24], [-4.4, 5.83, 38.25], [-3.68, 3.71, 36.62], [-2.28, 6.54, 36.65], [-4.37, 5.84, 34.96], [-1.63, 4.39, 35.01], [-2.15, 6.78, 33.57], [3.4, 10.76, 33.52], [1.29, 10.12, 44.56], [-1.57, 11.53, 44.31], [-0.85, 9.39, 42.99], [0.57, 12.25, 42.97], [-1.56, 11.53, 41.41], [1.29, 10.11, 41.37], [0.57, 12.25, 39.81], [-0.85, 9.4, 39.81], [1.3, 10.11, 38.25], [-1.56, 11.54, 38.26], [-0.83, 9.41, 36.67], [0.59, 12.24, 36.67], [-1.61, 11.55, 35.01], [1.32, 10.1, 35.11], [0.53, 12.23, 33.75], [-0.81, 9.4, 33.8], [6.98, 7.26, 44.56], [4.13, 8.68, 44.31], [4.85, 6.54, 42.99], [-0.85, 2.27, 42.97], [4.13, 8.68, 41.41], [6.98, 7.26, 41.37], [-0.85, 2.27, 39.81], [4.84, 6.55, 39.81], [6.98, 7.26, 38.26], [4.14, 8.69, 38.25], [4.83, 6.53, 36.63], [-0.86, 2.28, 36.66], [4.15, 8.69, 35.05], [6.99, 7.28, 35.15], [-0.76, 2.2, 33.49], [4.91, 6.7, 33.77], [2.71, 5.84, 44.56], [-0.14, 7.25, 44.31], [0.58, 5.12, 42.99], [2.0, 7.97, 42.97], [-0.14, 7.26, 41.41], [2.71, 5.83, 41.37], [2.0, 7.97, 39.81], [0.57, 5.12, 39.81], [2.7, 5.83, 38.23], [-0.14, 7.26, 38.27], [0.56, 5.12, 36.62], [2.01, 7.98, 36.66], [-0.11, 7.28, 35.11], [2.73, 5.83, 35.03], [2.0, 8.01, 33.54], [0.5, 5.16, 33.82], [-2.98, 8.69, 44.56], [1.28, 2.98, 44.31], [-5.12, 7.97, 42.99], [3.42, 3.69, 42.97], [1.29, 2.98, 41.41], [-2.98, 8.68, 41.37], [3.42, 3.7, 39.81], [-5.12, 7.97, 39.81], [-2.98, 8.69, 38.25], [1.28, 2.98, 38.25], [-5.11, 7.96, 36.65], [3.42, 3.71, 36.64], [1.28, 2.98, 35.05], [-2.97, 8.7, 35.13], [3.39, 3.53, 33.33], [-5.15, 7.99, 33.79]], "largest_force_eV_per_A": 0.044}, "notes_on_the_results": {"warnings": ["Alone, the slab of Sr₃GeO has states deep in its gap, as a face that isn't fully reconstructed does. Its bare levels, the dipole and the work may therefore be far from a real surface's, and so may the line-up where the crystals hardly bond.", "The Fermi level has reached r²SCAN's own valence band, whose carriers hold it back, so the barriers are less sure. The edges are read just behind the relaxed atoms.", "A negative barrier's size isn't reliable, since the edges were corrected after the charge had settled, and the k-mesh misses the band's extremum. It means that there is little or no barrier, and that the other is about the gap.", "Alone, the slab of Sr₃GeO has rearranged, moving an atom of O by 4.6 Å. Its bare levels are that slab's, and the work is measured against it.", "The method joins the film to the table's slab again only where under 0.5 J/m² of work is left, so this joined cell is the search's own, and may not be the lowest. A lower one would have a higher work, and could have another line-up and dipole.", "The comparison with measurements had each search's own bare slabs and joined cell, so it doesn't test a work that is found this way."]}, "run_times": ["structure search with the learned potential PET-MAD and D3 (180 atoms): 295 s on 16 vCPUs (AMD EPYC).", "r²SCAN+rVV10 potentials and edges of a bulk crystal in our DFT code (20 atoms): 9 s on 16 vCPUs (AMD EPYC).", "HSE06 band edges of a bulk crystal in our DFT code (20 atoms): 9 s on 60 vCPUs (AMD EPYC).", "r²SCAN+rVV10 relaxation of a slab in our DFT code, 3 runs (80 to 180 atoms): 229 to 951 s each on 16 vCPUs (Intel Xeon).", "r²SCAN+rVV10 single point of a slab in our DFT code (180 atoms): 532 s on 60 vCPUs (AMD EPYC).", "r²SCAN+rVV10 single point of a slab in our DFT code, 2 runs (80 to 100 atoms): 277 to 352 s each on 16 vCPUs (Intel Xeon).", "r²SCAN+rVV10 single point of the table's slab in our DFT code (100 atoms): 391 s on 16 vCPUs (Intel Xeon).", "HSE06 band edges of Sr₃GeO, at listed points and over the zone, in our DFT code (20 atoms): 22 s on 16 vCPUs (AMD EPYC)."]}